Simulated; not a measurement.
{"formula": "NaAgCl3", "space_group": "R-3c", "property": "orbital make-up of the electronic states", "method": {"name": "r²SCAN, with Löwdin's projections of the states", "program": "our DFT code", "known_error": "In our tests on 61 crystals, our DFT code and VASP agreed within 0.05 eV on a centre and 1 point on a share nine times in ten, but another choice of orbitals often changes a share by 10 to 60% of itself, and typically moves a centre by 0.1 eV, or by 0.3 for an early metal's d and 0.7 for a metal's p."}, "notes": ["Our DFT code projects the states on free atoms' orbitals, made orthogonal by Löwdin's method, and our own script averages over energy, so counts and shares are approximate.", "A shell's centre is the mean energy of the middle 80% of its filled states, over all its element's atoms, and its marks are the means around their 10% and 90% points. Its count includes its share of the bonds, so a formally empty shell has one too.", "Energies are from the Fermi level, and states are counted down to −12 eV, or −17 for Cl 3p. A shell may have gaps between its marks, so its centre is a mean and needn't be a level. Weight in a distant band can pull a mark far out, and the centre too.", "Densities of states are of both spins, and are converged to about 5%, except beside narrow peaks and in dips. Those at the Fermi level are averaged over about 0.1 eV, so beside a steep edge they take in its tail.", "The rest of the states lies in shells that aren't named, such as most elements' outer s, or in no orbital, as between the atoms. Most metals' empty p shells aren't projected on, so their neighbours' counts and shares take in part of that weight."], "caution": "The crystal's structure or ground state is in some doubt; see the notes after the results.", "structure": {"cell": {"a": 6.92, "c": 17.111}, "sites": [["Na", "6a", 0, 0, 0.25], ["Ag", "6b", 0, 0, 0], ["Cl", "18e", 0.3998, 0, 0.25]], "relaxed_in": "r²SCAN", "starting_structure": "a guess, made by putting other elements into another crystal's structure, and relaxing or resizing it with learned potentials"}, "values": {"filled_shells": {"Ag 4d": {"electrons_per_atom": 9.5, "centre_eV": -3.47, "lower_mark_eV": -4.9, "upper_mark_eV": -1.3}, "Cl 3p": {"electrons_per_atom": 5.6, "centre_eV": -2.42, "lower_mark_eV": -4.6, "upper_mark_eV": -1.1}}, "states_at_the_fermi_level_per_eV_per_atom": 0.33, "mean_states_per_eV_per_atom_in_ranges_from_the_fermi_level": {"−1.5 to 0 eV": 0.67, "−0.3 to 0 eV": 0.35, "0 to 0.3 eV": 0.34, "0 to 1.5 eV": 0.13}, "shares_at_the_fermi_level_percent": {"Cl 3p": 63, "Ag 4d": 35, "the rest": 3}, "states_at_the_fermi_level_per_eV_per_atom_of_its_element": {"Ag 4d": 0.57, "Cl 3p": 0.34}}, "ground_state": {"method": "r²SCAN", "program": "our DFT code", "energy_above_hull_meV_per_atom": 28, "magnetic_order": "none"}, "notes_on_the_results": {"notes": ["Within 1.5 eV of the Fermi level the density of states, per eV and atom and averaged over about 0.1 eV, is highest (1.88) at −1.40 eV. It stays above half of that from −2.63 to −1.23 eV, which reaches beyond those 1.5 eV. Within 1.5 eV of the Fermi level it is lowest (0.000) at the upper end of that range.", "The remaining notes are on the crystal's structure and ground state.", "The crystal lies 28 meV per atom above another structure of this formula, one built by analogy with a form of NaCuF₃, in space group P2_1/c.", "By the formula's charges, there are holes on its Ag or its anions, which r²SCAN may spread too far. So the real crystal may have moments or a gap, as most other salts with such holes do in our calculations."]}, "run_times": {"this_property": ["Our DFT code, r²SCAN single point with density of states (10 atoms, 7×7×7 k-mesh, 12×12×12 k-mesh for the density of states): 21 s on 16 vCPUs (Intel Xeon)."]}}